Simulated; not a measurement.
{"material": "P6₃/mmc Na₃P(0001) on Cmc2₁ Zn₂PN₃(100)", "family": "junctions of semiconductors and insulators", "design": {"substrate": "Zn2PN3", "film": "Na3P", "fit": 1}, "method": "One abrupt interface between two stoichiometric slabs in vacuum, at 0 K, with the film strained to the substrate. Indices are on the axes of each space group's standard setting. Each crystal was relaxed beforehand in r²SCAN+rVV10 in VASP. The learned potential PET-MAD ranked its faces and endings, and with D3 chose the arrangement, and but for magnetic metals and some other magnets set the film's thinning and inner displacements and each slab's far face, which DFT holds as they are. r²SCAN+rVV10 in our DFT code (PAW, 480 eV, dipole correction) relaxed up to 6 Å on each side of the interface, and the same atoms of each slab alone, for up to three pairs of endings. The values are those of the pair with the highest work of separation less the cost of its two cuts, which is the potential's less what the bare slabs gain in DFT. Band edges are those of the unstrained bulk crystals in HSE06, plus any spin–orbit shift from r²SCAN in VASP, lined up by the atoms' potentials in each slab's middle, and followed to the interface along any field there.", "check_against_measurements": {"summary": "The valence offsets were compared with published measurements on 103 pairs, whatever face was measured, and the conduction offsets on 40, many of them derived from measured gaps. They were 0.91 and 0.93 eV off (root mean square). Half of the valence offsets were within 0.38 eV, but 19 missed by over 1 eV, and the worst by 3.9 eV. Sorted afterwards, those with a face that is said to be made neutral by a partly filled plane, or with a warning of a field, did no better than predicting no change, and those with a gap of over 6 eV were about 1.2 eV off. The work and the dipole are unchecked. About a fifth of the library was added after this comparison: most of its magnets, ordered alloys and semimetals, every crystal of over 24 atoms, and those with Pr, Nd or a noble gas.", "properties": {"valence offset": {"bar": "missed, with a mean error in a change of 0.92 eV, against a bar of 0.35 and 1.76 for predicting no change", "least_change_taken_as_resolved": "0.95 eV"}, "conduction offset": {"bar": "missed, with a mean error in a change of 0.70 eV, against a bar of 0.35 and 1.42 for predicting no change", "least_change_taken_as_resolved": "0.95 eV"}}}, "warnings": ["Nothing tests how far the two crystals would react in time, or whether this interface could be grown. Other faces, endings or oxygen contents can give very different values."], "caution": "Some of these results are doubtful; see the notes after them.", "substrate": {"formula": "Zn2PN3", "space_group": "Cmc2_1", "lattice_lengths_A": [9.309, 5.438, 4.92], "face": "(100)", "cells_in_the_ending": 1, "outer_planes_before_relaxing": "Zn₂N₂, P₂N₂ at 1.5 Å, Zn₂N₂ at 3.0 Å", "on_the_relaxed_bare_face": "each element's outermost atom lies at a depth of 0.0 Å for N, 0.1 Å for Zn and 1.3 Å for P", "hse06_gap_eV": 4.21, "r2scan_rvv10_gap_without_spin_orbit_coupling_eV": 3.13, "spin_orbit_coupling_included": true, "bare_ionisation_energy_eV": 6.09, "bare_electron_affinity_eV": 1.88}, "film": {"formula": "Na3P", "space_group": "P6_3/mmc", "lattice_lengths_A": [4.899, 4.899, 8.735], "face": "(0001)", "cells_in_the_ending": 1, "outer_planes_before_relaxing": "Na, NaP at 1.5 Å, Na at 2.9 Å", "on_the_relaxed_bare_face": "each element's outermost atom lies at a depth of 0.0 Å for Na and 1.4 Å for P", "note": "The lattice lengths are the unstrained crystal's, and the bare levels the strained film's.", "hse06_gap_eV": 1.16, "r2scan_rvv10_gap_without_spin_orbit_coupling_eV": 1.0, "spin_orbit_coupling_included": false, "bare_ionisation_energy_eV": 2.91, "bare_electron_affinity_eV": 1.75}, "fit": "4 cells of Na₃P(0001) on 3 of Zn₂PN₃(100), with [11-20] along [001], in 80.3 Å² and 240 atoms; the film is strained by +0.4% and −3.9% in the plane and +0.5% along its normal", "values": {"valence_offset_eV": 1.59, "conduction_offset_eV": -1.46, "work_of_separation_J_per_m2": 0.98, "shortest_distance_across_A": 2.27, "interface_dipole_eV": -1.59, "alignment": "straddling (type I), with the lower conduction edge in Na₃P and the higher valence edge in Na₃P"}, "standard_errors": {}, "definitions": {"valence_offset_eV": "The film's valence edge less the substrate's.", "conduction_offset_eV": "The film's conduction edge less the substrate's.", "work_of_separation_J_per_m2": "The energy to part the interface into two relaxed slabs, with the film still strained.", "shortest_distance_across_A": "The shortest distance between an atom of the substrate and one of the film.", "interface_dipole_eV": "How far joining raises the film's levels against the substrate's, from where a common vacuum level puts them."}, "search": ["the learned potential PET-MAD, with D3's dispersion, relaxed 32 placings, and has a work of separation of 1.10 J/m² for this one", "Zn₂PN₃ ends, before relaxing and in one cell of its face, in Zn₂N₂, P₂N₂ at 1.5 Å, Zn₂N₂ at 3.0 Å", "Na₃P ends, before relaxing and in one cell of its face, in Na, NaP at 1.5 Å, Na at 2.9 Å"], "other_endings": [], "bonding": "shortest distance across 2.27 Å (P–Zn, the film's atom first); contacts within 1.17 times their covalent radii and 0.7 Å of both atoms' shortest: P–Zn 2.5 per nm² at 2.27–2.35 Å, Na–N 8.7 per nm² at 2.31–2.59 Å, Na–Zn 6.2 per nm² at 2.84–3.21 Å, Na–P 2.5 per nm² at 2.91–3.04 Å", "structure": {"cell_A": [[4.92, 0.0, 0.0], [0.0, 16.313, 0.0], [0.0, 0.0, 57.6]], "symbols": "Zn Zn N N P P N N N N Zn Zn Zn Zn N N P P N N N N Zn Zn Zn Zn N N P P N N N N Zn Zn Zn Zn N N P P N N N N Zn Zn Zn Zn N N P P N N N N Zn Zn Zn Zn N N P P N N N N Zn Zn Zn Zn N N P P N N N N Zn Zn Zn Zn N N P P N N N N Zn Zn Zn Zn N N P P N N N N Zn Zn Zn Zn N N P P N N N N Zn Zn Zn Zn N N P P N N N N Zn Zn Zn Zn N N P P N N N N Zn Zn Na Na P Na Na Na P Na Na Na P Na Na Na P Na Na Na P Na Na Na P Na Na Na P Na Na Na P Na Na Na P Na Na Na P Na Na Na P Na Na Na P Na Na Na P Na Na Na P Na Na Na P Na Na Na P Na Na Na P Na Na Na P Na Na Na P Na Na Na P Na Na Na P Na Na Na P Na Na Na P Na Na Na P Na", "substrate_atoms": 144, "positions_from_the_learned_potential_A": [[2.55, 3.49, 7.15], [0.09, 1.95, 7.15], [4.45, 3.79, 7.06], [1.99, 1.64, 7.06], [2.39, 0.88, 8.41], [4.85, 4.56, 8.41], [4.11, 0.65, 8.43], [1.65, 4.79, 8.43], [2.0, 1.65, 9.79], [4.46, 3.79, 9.79], [0.0, 1.85, 10.01], [2.47, 3.58, 10.01], [2.46, 0.87, 11.56], [4.92, 4.57, 11.56], [4.45, 1.07, 11.77], [1.99, 4.37, 11.77], [2.4, 3.59, 13.11], [4.86, 1.85, 13.11], [4.1, 3.36, 13.11], [1.64, 2.08, 13.11], [1.99, 4.37, 14.45], [4.45, 1.07, 14.45], [4.92, 4.57, 14.64], [2.46, 0.87, 14.64], [2.46, 3.58, 16.23], [4.92, 1.85, 16.23], [4.45, 3.79, 16.42], [1.99, 1.65, 16.42], [2.4, 0.87, 17.77], [4.86, 4.57, 17.77], [4.1, 0.64, 17.77], [1.64, 4.79, 17.77], [1.99, 1.68, 19.09], [4.44, 3.78, 19.1], [0.0, 1.86, 19.25], [2.45, 3.63, 19.3], [2.49, 0.82, 20.75], [0.01, 4.63, 20.8], [4.47, 1.03, 21.0], [2.0, 4.4, 21.1], [2.46, 3.56, 22.38], [4.89, 1.84, 22.31], [4.16, 3.36, 22.35], [1.68, 2.04, 22.29], [2.02, 4.11, 23.83], [4.48, 1.1, 23.69], [0.32, 4.87, 23.49], [2.61, 0.78, 23.49], [2.55, 8.92, 7.15], [0.09, 7.39, 7.15], [4.45, 9.23, 7.06], [1.99, 7.08, 7.06], [2.39, 6.32, 8.41], [4.85, 10.0, 8.41], [4.11, 6.09, 8.43], [1.65, 10.23, 8.43], [2.0, 7.09, 9.79], [4.46, 9.23, 9.79], [0.0, 7.29, 10.01], [2.47, 9.02, 10.01], [2.46, 6.3, 11.56], [4.92, 10.01, 11.56], [4.45, 6.5, 11.77], [1.99, 9.81, 11.77], [2.4, 9.02, 13.11], [4.86, 7.29, 13.11], [4.1, 8.8, 13.11], [1.64, 7.51, 13.11], [1.99, 9.81, 14.45], [4.45, 6.5, 14.45], [4.92, 10.01, 14.64], [2.46, 6.3, 14.64], [2.46, 9.02, 16.23], [4.92, 7.29, 16.23], [4.45, 9.22, 16.42], [1.99, 7.09, 16.42], [2.4, 6.31, 17.77], [4.86, 10.01, 17.77], [4.1, 6.08, 17.77], [1.64, 10.23, 17.77], [1.98, 7.08, 19.12], [4.44, 9.23, 19.12], [4.9, 7.3, 19.35], [2.44, 9.02, 19.32], [2.41, 6.39, 20.99], [4.87, 9.96, 20.97], [4.4, 6.49, 21.14], [1.95, 9.84, 21.08], [2.32, 9.04, 22.45], [4.78, 7.33, 22.5], [4.0, 8.79, 22.45], [1.53, 7.57, 22.44], [2.0, 9.86, 23.8], [4.39, 6.5, 23.88], [0.32, 10.24, 24.7], [2.99, 5.41, 24.89], [2.55, 14.36, 7.15], [0.09, 12.83, 7.15], [4.45, 14.67, 7.06], [1.99, 12.52, 7.06], [2.39, 11.76, 8.41], [4.85, 15.43, 8.41], [4.11, 11.53, 8.43], [1.65, 15.66, 8.43], [2.0, 12.52, 9.79], [4.46, 14.67, 9.79], [0.0, 12.73, 10.01], [2.47, 14.46, 10.01], [2.46, 11.74, 11.56], [4.92, 15.45, 11.56], [4.45, 11.94, 11.77], [1.99, 15.25, 11.77], [2.4, 14.46, 13.11], [4.86, 12.73, 13.11], [4.1, 14.24, 13.11], [1.64, 12.95, 13.11], [1.99, 15.25, 14.45], [4.45, 11.94, 14.45], [4.92, 15.45, 14.64], [2.46, 11.74, 14.64], [2.46, 14.46, 16.23], [4.92, 12.73, 16.23], [4.45, 14.66, 16.42], [1.99, 12.53, 16.42], [2.4, 11.74, 17.77], [4.86, 15.45, 17.77], [4.1, 11.52, 17.77], [1.64, 15.67, 17.77], [1.99, 12.54, 19.11], [4.45, 14.64, 19.1], [4.92, 12.69, 19.32], [2.47, 14.44, 19.28], [2.49, 11.71, 20.84], [0.04, 15.41, 20.83], [4.48, 11.95, 21.12], [2.03, 15.22, 21.08], [2.46, 14.46, 22.43], [0.01, 12.69, 22.48], [4.16, 14.24, 22.45], [1.71, 12.95, 22.46], [2.05, 15.27, 23.78], [4.56, 11.98, 23.86], [0.16, 15.59, 23.64], [2.7, 11.61, 23.66], [2.79, 13.54, 50.54], [0.33, 14.86, 49.02], [0.32, 12.11, 49.09], [2.79, 13.52, 47.6], [0.32, 12.17, 46.19], [0.32, 14.91, 44.73], [2.78, 13.59, 44.73], [0.32, 12.18, 43.25], [2.78, 13.54, 41.81], [0.32, 14.89, 40.34], [0.32, 12.14, 40.34], [2.78, 13.54, 38.87], [0.32, 12.19, 37.42], [0.32, 14.91, 35.95], [2.78, 13.59, 35.95], [0.32, 12.18, 34.47], [2.78, 13.54, 33.03], [0.32, 14.89, 31.56], [0.32, 12.14, 31.56], [2.75, 13.47, 30.21], [0.25, 11.98, 28.6], [0.31, 14.87, 28.06], [2.74, 13.49, 27.5], [0.22, 13.09, 25.79], [0.33, 9.47, 50.54], [2.79, 10.78, 49.02], [2.78, 8.03, 49.09], [0.33, 9.44, 47.6], [2.78, 8.1, 46.19], [2.78, 10.84, 44.73], [0.32, 9.51, 44.73], [2.78, 8.11, 43.25], [0.32, 9.46, 41.81], [2.78, 10.81, 40.34], [2.78, 8.06, 40.34], [0.32, 9.46, 38.87], [2.78, 8.11, 37.42], [2.78, 10.84, 35.95], [0.32, 9.51, 35.95], [2.78, 8.11, 34.47], [0.32, 9.46, 33.03], [2.78, 10.81, 31.56], [2.78, 8.06, 31.56], [0.3, 9.36, 30.03], [2.78, 8.1, 28.3], [2.67, 10.87, 26.77], [0.17, 9.5, 26.91], [3.02, 8.23, 25.11], [2.79, 5.39, 50.54], [0.33, 6.7, 49.02], [0.32, 3.95, 49.09], [2.79, 5.37, 47.6], [0.32, 4.02, 46.19], [0.32, 6.76, 44.73], [2.78, 5.43, 44.73], [0.32, 4.03, 43.25], [2.78, 5.38, 41.81], [0.32, 6.73, 40.34], [0.32, 3.98, 40.34], [2.78, 5.38, 38.87], [0.32, 4.03, 37.42], [0.32, 6.76, 35.95], [2.78, 5.43, 35.95], [0.32, 4.03, 34.47], [2.78, 5.38, 33.03], [0.32, 6.73, 31.56], [0.32, 3.98, 31.56], [2.84, 5.42, 30.06], [0.43, 4.14, 28.38], [0.38, 6.72, 26.3], [2.86, 5.48, 27.16], [0.58, 2.6, 25.17], [0.33, 1.31, 50.54], [2.79, 2.62, 49.02], [2.78, 16.19, 49.09], [0.33, 1.29, 47.6], [2.78, 16.25, 46.19], [2.78, 2.68, 44.73], [0.32, 1.35, 44.73], [2.78, 16.26, 43.25], [0.32, 1.3, 41.81], [2.78, 2.65, 40.34], [2.78, 16.22, 40.34], [0.32, 1.3, 38.87], [2.78, 16.26, 37.42], [2.78, 2.68, 35.95], [0.32, 1.35, 35.95], [2.78, 16.26, 34.47], [0.32, 1.3, 33.03], [2.78, 2.65, 31.56], [2.78, 16.22, 31.56], [0.37, 1.43, 30.18], [2.83, 0.09, 28.79], [2.94, 2.65, 27.15], [0.48, 1.21, 27.45], [2.63, 15.76, 26.01]], "relaxed_positions_A": [[2.55, 3.49, 7.15], [0.09, 1.95, 7.15], [4.45, 3.79, 7.06], [1.99, 1.64, 7.06], [2.39, 0.88, 8.41], [4.85, 4.56, 8.41], [4.11, 0.65, 8.43], [1.65, 4.79, 8.43], [2.0, 1.65, 9.79], [4.46, 3.79, 9.79], [0.0, 1.85, 10.01], [2.47, 3.58, 10.01], [2.46, 0.87, 11.56], [4.92, 4.57, 11.56], [4.45, 1.07, 11.77], [1.99, 4.37, 11.77], [2.4, 3.59, 13.11], [4.86, 1.85, 13.11], [4.1, 3.36, 13.11], [1.64, 2.08, 13.11], [1.99, 4.37, 14.45], [4.45, 1.07, 14.45], [4.92, 4.57, 14.64], [2.46, 0.87, 14.64], [2.46, 3.58, 16.23], [4.92, 1.85, 16.23], [4.45, 3.79, 16.42], [1.99, 1.65, 16.42], [2.4, 0.87, 17.77], [4.86, 4.57, 17.77], [4.1, 0.64, 17.77], [1.64, 4.79, 17.77], [1.99, 1.68, 19.09], [4.45, 3.78, 19.11], [0.01, 1.86, 19.25], [2.45, 3.62, 19.3], [2.49, 0.82, 20.77], [0.0, 4.62, 20.81], [4.47, 1.03, 21.0], [1.99, 4.4, 21.1], [2.45, 3.55, 22.39], [4.88, 1.85, 22.32], [4.15, 3.36, 22.34], [1.67, 2.03, 22.29], [2.02, 4.11, 23.84], [4.48, 1.11, 23.71], [0.34, 4.9, 23.5], [2.59, 0.79, 23.53], [2.55, 8.92, 7.15], [0.09, 7.39, 7.15], [4.45, 9.23, 7.06], [1.99, 7.08, 7.06], [2.39, 6.32, 8.41], [4.85, 10.0, 8.41], [4.11, 6.09, 8.43], [1.65, 10.23, 8.43], [2.0, 7.09, 9.79], [4.46, 9.23, 9.79], [0.0, 7.29, 10.01], [2.47, 9.02, 10.01], [2.46, 6.3, 11.56], [4.92, 10.01, 11.56], [4.45, 6.5, 11.77], [1.99, 9.81, 11.77], [2.4, 9.02, 13.11], [4.86, 7.29, 13.11], [4.1, 8.8, 13.11], [1.64, 7.51, 13.11], [1.99, 9.81, 14.45], [4.45, 6.5, 14.45], [4.92, 10.01, 14.64], [2.46, 6.3, 14.64], [2.46, 9.02, 16.23], [4.92, 7.29, 16.23], [4.45, 9.22, 16.42], [1.99, 7.09, 16.42], [2.4, 6.31, 17.77], [4.86, 10.01, 17.77], [4.1, 6.08, 17.77], [1.64, 10.23, 17.77], [1.98, 7.08, 19.12], [4.44, 9.23, 19.12], [4.9, 7.3, 19.36], [2.44, 9.01, 19.33], [2.41, 6.38, 20.99], [4.88, 9.97, 20.97], [4.4, 6.49, 21.14], [1.96, 9.85, 21.08], [2.32, 9.04, 22.45], [4.78, 7.34, 22.49], [4.0, 8.79, 22.42], [1.52, 7.58, 22.41], [2.0, 9.84, 23.81], [4.4, 6.54, 23.89], [0.32, 10.22, 24.71], [3.01, 5.41, 24.9], [2.55, 14.36, 7.15], [0.09, 12.83, 7.15], [4.45, 14.67, 7.06], [1.99, 12.52, 7.06], [2.39, 11.76, 8.41], [4.85, 15.43, 8.41], [4.11, 11.53, 8.43], [1.65, 15.66, 8.43], [2.0, 12.52, 9.79], [4.46, 14.67, 9.79], [0.0, 12.73, 10.01], [2.47, 14.46, 10.01], [2.46, 11.74, 11.56], [4.92, 15.45, 11.56], [4.45, 11.94, 11.77], [1.99, 15.25, 11.77], [2.4, 14.46, 13.11], [4.86, 12.73, 13.11], [4.1, 14.24, 13.11], [1.64, 12.95, 13.11], [1.99, 15.25, 14.45], [4.45, 11.94, 14.45], [4.92, 15.45, 14.64], [2.46, 11.74, 14.64], [2.46, 14.46, 16.23], [4.92, 12.73, 16.23], [4.45, 14.66, 16.42], [1.99, 12.53, 16.42], [2.4, 11.74, 17.77], [4.86, 15.45, 17.77], [4.1, 11.52, 17.77], [1.64, 15.67, 17.77], [1.99, 12.53, 19.11], [4.46, 14.64, 19.1], [4.92, 12.69, 19.32], [2.47, 14.44, 19.28], [2.49, 11.72, 20.85], [0.04, 15.41, 20.84], [4.48, 11.96, 21.12], [2.03, 15.22, 21.08], [2.45, 14.45, 22.45], [0.0, 12.69, 22.49], [4.16, 14.25, 22.46], [1.71, 12.95, 22.46], [2.04, 15.26, 23.8], [4.56, 11.97, 23.87], [0.14, 15.58, 23.68], [2.69, 11.6, 23.67], [2.81, 13.54, 50.62], [0.35, 14.85, 49.1], [0.35, 12.1, 49.17], [2.81, 13.52, 47.68], [0.35, 12.17, 46.27], [0.35, 14.91, 44.81], [2.81, 13.58, 44.81], [0.35, 12.18, 43.33], [2.81, 13.53, 41.89], [0.35, 14.88, 40.42], [0.35, 12.14, 40.42], [2.81, 13.53, 38.95], [0.35, 12.18, 37.51], [0.35, 14.91, 36.03], [2.81, 13.58, 36.03], [0.35, 12.18, 34.56], [2.81, 13.53, 33.12], [0.35, 14.88, 31.64], [0.35, 12.14, 31.64], [2.77, 13.46, 30.26], [0.26, 11.97, 28.66], [0.3, 14.86, 28.1], [2.75, 13.49, 27.53], [0.22, 13.05, 25.83], [0.35, 9.46, 50.62], [2.81, 10.78, 49.1], [2.81, 8.03, 49.17], [0.35, 9.44, 47.68], [2.81, 8.09, 46.27], [2.81, 10.83, 44.81], [0.35, 9.5, 44.81], [2.81, 8.1, 43.33], [0.35, 9.46, 41.89], [2.81, 10.81, 40.42], [2.81, 8.06, 40.42], [0.35, 9.46, 38.95], [2.81, 8.1, 37.51], [2.81, 10.83, 36.03], [0.35, 9.5, 36.03], [2.81, 8.1, 34.56], [0.35, 9.46, 33.12], [2.81, 10.81, 31.64], [2.81, 8.06, 31.64], [0.32, 9.37, 30.11], [2.8, 8.12, 28.35], [2.68, 10.88, 26.8], [0.19, 9.5, 26.95], [3.01, 8.23, 25.16], [2.81, 5.38, 50.62], [0.35, 6.7, 49.1], [0.35, 3.95, 49.17], [2.81, 5.36, 47.68], [0.35, 4.01, 46.27], [0.35, 6.75, 44.81], [2.81, 5.42, 44.81], [0.35, 4.02, 43.33], [2.81, 5.38, 41.89], [0.35, 6.73, 40.42], [0.35, 3.98, 40.42], [2.81, 5.38, 38.95], [0.35, 4.02, 37.51], [0.35, 6.75, 36.03], [2.81, 5.42, 36.03], [0.35, 4.02, 34.56], [2.81, 5.38, 33.12], [0.35, 6.73, 31.64], [0.35, 3.98, 31.64], [2.86, 5.41, 30.12], [0.44, 4.15, 28.41], [0.4, 6.73, 26.3], [2.87, 5.48, 27.17], [0.54, 2.64, 25.21], [0.35, 1.3, 50.62], [2.81, 2.62, 49.1], [2.81, 16.18, 49.17], [0.35, 1.28, 47.68], [2.81, 16.25, 46.27], [2.81, 2.67, 44.81], [0.35, 1.34, 44.81], [2.81, 16.26, 43.33], [0.35, 1.3, 41.89], [2.81, 2.65, 40.42], [2.81, 16.21, 40.42], [0.35, 1.3, 38.95], [2.81, 16.26, 37.51], [2.81, 2.67, 36.03], [0.35, 1.34, 36.03], [2.81, 16.26, 34.56], [0.35, 1.3, 33.12], [2.81, 2.65, 31.64], [2.81, 16.21, 31.64], [0.38, 1.43, 30.24], [2.83, 0.09, 28.85], [2.94, 2.65, 27.16], [0.48, 1.22, 27.48], [2.59, 15.76, 26.05]], "largest_force_eV_per_A": 0.057}, "notes_on_the_results": {"warnings": ["The joined cell has rearranged, moving an atom of Zn in Zn₂PN₃ by 1.4 Å and an atom of Na in Na₃P by 1.5 Å, and another search could end elsewhere."]}, "run_times": ["structure search with the learned potential PET-MAD and D3 (240 atoms): 839 s on 16 vCPUs (AMD EPYC).", "r²SCAN+rVV10 potentials and edges of a bulk crystal in our DFT code, 2 runs (8 to 12 atoms): 5 to 24 s each on 16 vCPUs (AMD EPYC, Intel Xeon).", "HSE06 band edges of a bulk crystal in our DFT code, 2 runs (8 to 12 atoms): 6 to 9 s each on 16 vCPUs (AMD EPYC).", "r²SCAN+rVV10 relaxation of a slab in our DFT code, 3 runs (96 to 240 atoms): 111 to 746 s each on 16 vCPUs (AMD EPYC, Intel Xeon).", "r²SCAN+rVV10 single point of a slab in our DFT code, 3 runs (96 to 240 atoms): 56 to 289 s each on 16 vCPUs (AMD EPYC)."]}